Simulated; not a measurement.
{"series": "Light impurities in Au, at vacancies", "what_changes": "the guest", "about": "These values are gathered from the members' own records, and the series may have further members that aren't given here. A pair of members is compared in the methods that have both. The methods disagree on it if two put it in opposite orders, each by more than any stated margin, and it's otherwise too close to tell if one is within that margin. Signs are counted likewise. A percentage is null where the mean size is within the margin. Agreement between methods doesn't show that they're right.", "quantities": [{"quantity": "the static solution energy from the guest's element, with the removed atom going to its own pure element, in eV", "methods_and_checks": [{"for": ["H"], "about": "Calculated in VASP, in an ideal crystal, at r²SCAN's structures, which began from learned potentials' searches. The other methods are single points. A check against measurements of hydrogen in metals met our marks for the heats of solution, solubilities and vacancies' binding or dissociation energies."}, {"for": ["B", "C", "N", "O"], "about": "Calculated in VASP, in an ideal crystal, at r²SCAN's structures, which began from learned potentials' searches. The other methods are single points. A check against measurements of B, C, N or O in metals missed our marks for the heats of solution."}, {"for": ["F", "Cl"], "about": "Calculated in VASP, in an ideal crystal, at r²SCAN's structures, which began from learned potentials' searches. The other methods are single points. We found no sound measurement for this sort of guest and host, so these values are unchecked."}], "members": [{"member": "H", "note": "The guest's element is taken as H₂ gas.", "r²SCAN": 1.01, "r²SCAN+rVV10": 1.14, "PBEsol": 1.0, "RPBE": 0.99}, {"member": "B", "note": "The guest's element is taken as α-rhombohedral B.", "r²SCAN": 2.15, "r²SCAN+rVV10": 2.3, "PBEsol": 2.12, "RPBE": 1.92}, {"member": "C", "note": "The guest's element is taken as diamond, which is not its standard state.", "r²SCAN": 4.54, "r²SCAN+rVV10": 4.72, "PBEsol": 4.52, "RPBE": 4.18}, {"member": "N", "note": "The guest's element is taken as N₂ gas.", "r²SCAN": 4.18, "r²SCAN+rVV10": 4.18, "PBEsol": 4.01, "RPBE": 4.25}, {"member": "O", "note": "The guest's element is taken as O₂ gas.", "r²SCAN": 1.23, "r²SCAN+rVV10": 1.26, "PBEsol": 1.36, "RPBE": 1.42}, {"member": "F", "note": "The guest's element is taken as F₂ gas. Its own record lists a doubt.", "r²SCAN": -1.13, "r²SCAN+rVV10": -1.13, "PBEsol": -0.65, "RPBE": -0.72}, {"member": "Cl", "note": "The guest's element is taken as Cl₂ gas. Its own record lists a doubt.", "r²SCAN": 0.96, "r²SCAN+rVV10": 0.86, "PBEsol": 1.13, "RPBE": 1.31}], "agreement": {"margin": 0.03, "all methods": {"on_each_member's_sign": {"agree": 7, "disagree": 0}, "on_each_pair's_order": {"agree": 19, "disagree": 2}}, "r²SCAN+rVV10 against r²SCAN": {"on_each_member's_sign": {"agree": 7, "disagree": 0}, "on_each_pair's_order": {"agree": 21, "disagree": 0}, "mean_difference": 0.0557, "mean_absolute_difference_as_percent_of_the_mean_size": 3.9, "mean_absolute_difference_in_changes_between_members_as_percent_of_their_mean_size": 5.2}, "PBEsol against r²SCAN": {"on_each_member's_sign": {"agree": 7, "disagree": 0}, "on_each_pair's_order": {"agree": 20, "disagree": 1}, "mean_difference": 0.0786, "mean_absolute_difference_as_percent_of_the_mean_size": 6.6, "mean_absolute_difference_in_changes_between_members_as_percent_of_their_mean_size": 10.2}, "RPBE against r²SCAN": {"on_each_member's_sign": {"agree": 7, "disagree": 0}, "on_each_pair's_order": {"agree": 19, "disagree": 2}, "mean_difference": 0.0586, "mean_absolute_difference_as_percent_of_the_mean_size": 10.7, "mean_absolute_difference_in_changes_between_members_as_percent_of_their_mean_size": 15.0}}}, {"quantity": "the static binding energy of an interstitial guest to the vacancy, positive where they attract, in eV", "methods_and_checks": [{"for": ["H"], "about": "Calculated in VASP, in an ideal crystal, at r²SCAN's structures, which began from learned potentials' searches. The other methods are single points. A check against measurements of hydrogen in metals met our marks for the heats of solution, solubilities and vacancies' binding or dissociation energies."}, {"for": ["B", "C", "N", "O"], "about": "Calculated in VASP, in an ideal crystal, at r²SCAN's structures, which began from learned potentials' searches. The other methods are single points. A check against measurements of B, C, N or O in metals missed our marks for the heats of solution."}, {"for": ["F", "Cl"], "about": "Calculated in VASP, in an ideal crystal, at r²SCAN's structures, which began from learned potentials' searches. The other methods are single points. We found no sound measurement for this sort of guest and host, so these values are unchecked."}], "members": [{"member": "H", "r²SCAN": 0.34, "r²SCAN+rVV10": 0.35, "PBEsol": 0.36, "RPBE": 0.31}, {"member": "B", "r²SCAN": 0.17, "r²SCAN+rVV10": 0.18, "PBEsol": 0.13, "RPBE": 0.12}, {"member": "C", "r²SCAN": 0.18, "r²SCAN+rVV10": 0.19, "PBEsol": 0.24, "RPBE": 0.18}, {"member": "N", "r²SCAN": 0.11, "r²SCAN+rVV10": 0.19, "PBEsol": 0.27, "RPBE": 0.08}, {"member": "O", "r²SCAN": 0.38, "r²SCAN+rVV10": 0.49, "PBEsol": 0.62, "RPBE": 0.34}, {"member": "F", "note": "Its own record lists a doubt.", "r²SCAN": 1.35, "r²SCAN+rVV10": 1.56, "PBEsol": 1.74, "RPBE": 1.18}, {"member": "Cl", "note": "Its own record lists a doubt.", "r²SCAN": 2.44, "r²SCAN+rVV10": 2.72, "PBEsol": 2.85, "RPBE": 2.07}], "agreement": {"margin": 0.03, "all methods": {"on_each_member's_sign": {"agree": 7, "disagree": 0}, "on_each_pair's_order": {"agree": 17, "disagree": 1, "too_close_to_tell": 3}}, "r²SCAN+rVV10 against r²SCAN": {"on_each_member's_sign": {"agree": 7, "disagree": 0}, "on_each_pair's_order": {"agree": 18, "disagree": 0, "too_close_to_tell": 3}, "mean_difference": 0.101, "mean_absolute_difference_as_percent_of_the_mean_size": 14.3, "mean_absolute_difference_in_changes_between_members_as_percent_of_their_mean_size": 13.7}, "PBEsol against r²SCAN": {"on_each_member's_sign": {"agree": 7, "disagree": 0}, "on_each_pair's_order": {"agree": 18, "disagree": 1, "too_close_to_tell": 2}, "mean_difference": 0.177, "mean_absolute_difference_as_percent_of_the_mean_size": 26.6, "mean_absolute_difference_in_changes_between_members_as_percent_of_their_mean_size": 23.8}, "RPBE against r²SCAN": {"on_each_member's_sign": {"agree": 7, "disagree": 0}, "on_each_pair's_order": {"agree": 19, "disagree": 0, "too_close_to_tell": 2}, "mean_difference": -0.0986, "mean_absolute_difference_as_percent_of_the_mean_size": 13.9, "mean_absolute_difference_in_changes_between_members_as_percent_of_their_mean_size": 14.8}}}]}